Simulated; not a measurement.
{"material": "Pa-3 PdSb₂(100) on P4₂/mnm MgF₂(100)", "family": "metals on semiconductors and insulators", "design": {"substrate": "MgF2", "film": "PdSb2", "fit": 1}, "method": "One abrupt interface between two stoichiometric slabs in vacuum, at 0 K, with the film strained to the substrate. Indices are on the axes of each space group's standard setting. Each crystal was relaxed beforehand in r²SCAN+rVV10 in VASP. The learned potential PET-MAD ranked its faces and endings, and with D3 chose the arrangement, and but for magnetic metals and some other magnets set the film's thinning and inner displacements and each slab's far face, which DFT holds as they are. r²SCAN+rVV10 in our DFT code (PAW, 480 eV, dipole correction) relaxed up to 6 Å on each side of the interface, and the same atoms of each slab alone, for up to three pairs of endings. The values are those of the pair with the highest work of separation less the cost of its two cuts, which is the potential's less what the bare slabs gain in DFT. Band edges are those of the unstrained bulk crystals in HSE06, plus any spin–orbit shift from r²SCAN in VASP, lined up by the atoms' potentials in each slab's middle, and followed to the interface along any field there.", "check_against_measurements": {"summary": "The barriers were compared with published measurements on 249 pairs, whatever face was measured and with a pair's two barriers related by its measured gap, and were 0.45 eV off for electrons and 0.53 for holes (root mean square), with the largest misses on wide gaps. Their differences between two substrates under one metal beat predicting none, though for electrons only narrowly without the gaps of over 5 eV, but those between two metals on one substrate didn't: they were 0.44 eV off against 0.38, though 70% of those measured at 0.2 eV or more had the right sign. The works were compared with those of 62 pairs, mostly from liquid drops on ceramics or glass and then raised by 28% (the median by which the solid metals' calculated surface energies exceed their liquids' measured surface tensions), and were 0.76 J/m² too high on average, most of all on nitrides, SiC and diamond, and their differences were worse than predicting none (1.04 against 0.54 J/m²). The dipole is unchecked. Where two metals' barriers were calculated to differ by 0.65 eV or more, the measured difference was typically a third of that, so a ranking of metals is the calculation's, and may not hold in real contacts. The 25 electron barriers that were calculated at 0.6 eV or less, with 1.5 eV or more for holes, were 0.5 eV too low on average. About a fifth of the library was added after this comparison: most of its magnets, ordered alloys and semimetals, every crystal of over 24 atoms, and those with Pr, Nd or a noble gas. Eleven electron barriers with those metals, seven of them Cr's, were then 0.77 eV off, or 0.43 without Cr on BN, which was 2.2 eV too low. Three more were stopped unfinished.", "properties": {"electron barrier": {"bar": "missed, with an error in a change of substrate of 0.63 eV, against a bar of 0.40 and 1.31 for predicting no change", "least_change_taken_as_resolved": "0.65 eV"}, "hole barrier": {"bar": "missed, with an error in a change of substrate of 0.80 eV, against a bar of 0.40 and 1.71 for predicting no change", "least_change_taken_as_resolved": "0.8 eV"}}, "failed": {"a barrier's change between two metals on one substrate": "an error of 0.44 eV, against a bar of 0.40 and 0.38 for predicting no change", "work of separation": "an error in a change of 1.04 J/m², against a bar of 0.45 and 0.54 for predicting no change"}}, "known_limit": "Against measurements of liquid metals on crystals with a gap, this method's works of separation did worse than predicting no change. They are those of ideal, clean faces, and can be many times the measured ones, above all on diamond, SiC and nitrides.", "warnings": ["Nothing tests how far the two crystals would react in time, or whether this interface could be grown. Other faces, endings or oxygen contents can give very different values."], "substrate": {"formula": "MgF2", "space_group": "P4_2/mnm", "lattice_lengths_A": [4.586, 4.586, 3.027], "face": "(100)", "cells_in_the_ending": 1, "outer_planes_before_relaxing": "F, Mg at 0.9 Å, F at 1.8 Å, F at 2.3 Å", "on_the_relaxed_bare_face": "each element's outermost atom lies at a depth of 0.0 Å for F and 1.0 Å for Mg", "hse06_gap_eV": 9.63, "r2scan_rvv10_gap_without_spin_orbit_coupling_eV": 8.14, "spin_orbit_coupling_included": false, "bare_ionisation_energy_eV": 11.62, "bare_electron_affinity_eV": 1.99}, "film": {"formula": "PdSb2", "space_group": "Pa-3", "lattice_lengths_A": [6.495, 6.495, 6.495], "face": "(100)", "cells_in_the_ending": 1, "outer_planes_before_relaxing": "Sb₂, Pd₂ at 0.8 Å, Sb₂ at 1.6 Å", "on_the_relaxed_bare_face": "each element's outermost atom lies at a depth of 0.0 Å for Sb and 0.9 Å for Pd", "note": "The lattice lengths are the unstrained crystal's, and the bare levels the strained film's.", "bare_work_function_eV": 4.67}, "fit": "2 cells of PdSb₂(100) on 6 of MgF₂(100), with [01-1] along [001], in 83.3 Å² and 192 atoms; the film is strained by −0.1% and −1.1% in the plane and +0.8% along its normal", "values": {"electron_barrier_eV": 3.3, "hole_barrier_eV": 6.34, "work_of_separation_J_per_m2": 0.27, "shortest_distance_across_A": 2.81, "interface_dipole_eV": -0.62}, "standard_errors": {}, "definitions": {"electron_barrier_eV": "The substrate's conduction edge less the Fermi level.", "hole_barrier_eV": "The Fermi level less the substrate's valence edge.", "work_of_separation_J_per_m2": "The energy to part the interface into two relaxed slabs, with the film still strained.", "shortest_distance_across_A": "The shortest distance between an atom of the substrate and one of the film.", "interface_dipole_eV": "How far joining raises the film's levels against the substrate's, from where a common vacuum level puts them."}, "search": ["the learned potential PET-MAD, with D3's dispersion, relaxed 32 placings, and has a work of separation of 0.31 J/m² for this one", "MgF₂ ends, before relaxing and in one cell of its face, in F, Mg at 0.9 Å, F at 1.8 Å, F at 2.3 Å", "PdSb₂ ends, before relaxing and in one cell of its face, in Sb₂, Pd₂ at 0.8 Å, Sb₂ at 1.6 Å"], "other_endings": [], "bonding": "shortest distance across 2.81 Å (Sb–F, the film's atom first); contacts within 1.17 times their covalent radii and 0.7 Å of both atoms' shortest: none", "structure": {"cell_A": [[9.08, 0.0, 0.0], [0.0, 9.173, 0.0], [0.0, 0.0, 44.8]], "symbols": "F Mg F F Mg F F Mg F F Mg F F Mg F F Mg F F Mg F F Mg F F Mg F F Mg F F Mg F F Mg F F Mg F F Mg F F Mg F F Mg F F Mg F F Mg F F Mg F F Mg F F Mg F F Mg F F Mg F F Mg F F Mg F F Mg F F Mg F F Mg F F Mg F F Mg F F Mg F F Mg F F Mg F F Mg F F Mg F F Mg F F Mg F F Mg F F Mg F F Mg F F Mg F F Mg F F Mg F F Mg F F Mg F F Mg F F Mg F F Mg F Sb Sb Pd Pd Sb Sb Sb Sb Pd Pd Sb Sb Sb Sb Pd Pd Sb Sb Sb Sb Pd Pd Sb Sb Sb Sb Pd Pd Sb Sb Sb Sb Pd Pd Sb Sb Sb Sb Pd Pd Sb Sb Sb Sb Pd Pd Sb Sb", "substrate_atoms": 144, "positions_from_the_learned_potential_A": [[9.08, 1.64, 6.67], [1.51, 2.24, 7.65], [9.08, 3.31, 8.5], [1.51, 0.95, 9.11], [9.08, 0.0, 9.99], [1.51, 3.66, 10.88], [0.0, 1.37, 11.4], [1.51, 2.29, 12.3], [0.0, 3.2, 13.2], [1.51, 0.9, 13.69], [0.0, 0.0, 14.59], [1.51, 3.68, 15.5], [0.0, 1.39, 15.98], [1.51, 2.29, 16.88], [0.0, 3.2, 17.79], [1.51, 0.9, 18.27], [0.0, 0.0, 19.18], [1.51, 3.67, 20.08], [9.08, 1.36, 20.61], [1.51, 2.3, 21.48], [9.07, 3.27, 22.34], [1.52, 1.02, 22.98], [0.01, 9.14, 23.81], [1.53, 3.72, 24.62], [9.08, 6.22, 6.67], [1.51, 6.82, 7.65], [9.08, 7.89, 8.5], [1.51, 5.54, 9.11], [9.08, 4.59, 9.99], [1.51, 8.25, 10.88], [0.0, 5.96, 11.4], [1.51, 6.88, 12.3], [0.0, 7.78, 13.2], [1.51, 5.49, 13.69], [0.0, 4.59, 14.59], [1.51, 8.27, 15.5], [0.0, 5.97, 15.98], [1.51, 6.88, 16.88], [0.0, 7.78, 17.79], [1.51, 5.49, 18.27], [0.0, 4.59, 19.18], [1.51, 8.25, 20.09], [9.08, 5.93, 20.63], [1.51, 6.88, 21.49], [9.08, 7.82, 22.4], [1.52, 5.63, 23.03], [9.06, 4.55, 23.82], [1.52, 8.56, 24.85], [3.03, 1.64, 6.67], [4.54, 2.24, 7.65], [3.03, 3.31, 8.5], [4.54, 0.95, 9.11], [3.03, 0.0, 9.99], [4.54, 3.66, 10.88], [3.03, 1.37, 11.4], [4.54, 2.29, 12.3], [3.03, 3.2, 13.2], [4.54, 0.9, 13.69], [3.03, 0.0, 14.59], [4.54, 3.68, 15.5], [3.03, 1.39, 15.98], [4.54, 2.29, 16.88], [3.03, 3.2, 17.79], [4.54, 0.9, 18.27], [3.03, 0.0, 19.18], [4.54, 3.66, 20.08], [3.03, 1.35, 20.62], [4.54, 2.29, 21.48], [3.04, 3.25, 22.34], [4.53, 1.03, 23.03], [3.02, 9.11, 23.8], [4.5, 4.01, 24.86], [3.03, 6.22, 6.67], [4.54, 6.82, 7.65], [3.03, 7.89, 8.5], [4.54, 5.54, 9.11], [3.03, 4.59, 9.99], [4.54, 8.25, 10.88], [3.03, 5.96, 11.4], [4.54, 6.88, 12.3], [3.03, 7.78, 13.2], [4.54, 5.49, 13.69], [3.03, 4.59, 14.59], [4.54, 8.27, 15.5], [3.03, 5.97, 15.98], [4.54, 6.88, 16.88], [3.03, 7.78, 17.79], [4.54, 5.49, 18.27], [3.03, 4.59, 19.18], [4.54, 8.26, 20.08], [3.02, 5.94, 20.62], [4.54, 6.89, 21.48], [3.01, 7.84, 22.35], [4.55, 5.59, 22.96], [3.04, 4.54, 23.75], [4.54, 8.28, 24.63], [6.05, 1.64, 6.67], [7.57, 2.24, 7.65], [6.05, 3.31, 8.5], [7.57, 0.95, 9.11], [6.05, 0.0, 9.99], [7.57, 3.66, 10.88], [6.05, 1.37, 11.4], [7.57, 2.29, 12.3], [6.05, 3.2, 13.2], [7.57, 0.9, 13.69], [6.05, 0.0, 14.59], [7.57, 3.68, 15.5], [6.05, 1.39, 15.98], [7.57, 2.29, 16.88], [6.05, 3.2, 17.79], [7.57, 0.9, 18.27], [6.05, 0.0, 19.18], [7.56, 3.67, 20.08], [6.05, 1.35, 20.62], [7.56, 2.31, 21.48], [6.04, 3.24, 22.38], [7.58, 1.02, 22.97], [6.06, 9.14, 23.79], [7.55, 3.78, 24.74], [6.05, 6.22, 6.67], [7.57, 6.82, 7.65], [6.05, 7.89, 8.5], [7.57, 5.54, 9.11], [6.05, 4.59, 9.99], [7.57, 8.25, 10.88], [6.05, 5.96, 11.4], [7.57, 6.88, 12.3], [6.05, 7.78, 13.2], [7.57, 5.49, 13.69], [6.05, 4.59, 14.59], [7.57, 8.27, 15.5], [6.05, 5.97, 15.98], [7.57, 6.88, 16.88], [6.05, 7.78, 17.79], [7.57, 5.49, 18.27], [6.05, 4.59, 19.18], [7.57, 8.25, 20.09], [6.06, 5.94, 20.62], [7.57, 6.88, 21.49], [6.07, 7.85, 22.35], [7.54, 5.62, 23.03], [6.04, 4.53, 23.83], [7.57, 8.59, 24.84], [6.9, 3.34, 38.13], [3.69, 4.68, 38.11], [0.1, 7.01, 37.13], [4.59, 6.96, 37.13], [6.89, 5.82, 36.68], [1.19, 4.69, 36.68], [7.61, 2.71, 34.98], [4.29, 3.93, 34.98], [6.54, 0.4, 34.13], [6.57, 5.02, 34.13], [5.42, 7.3, 33.31], [8.82, 6.16, 33.31], [6.53, 3.89, 31.68], [3.13, 5.01, 31.68], [8.84, 7.32, 30.89], [4.25, 7.29, 30.9], [6.55, 6.25, 30.03], [0.77, 5.0, 30.08], [7.9, 2.44, 28.39], [4.54, 3.61, 28.35], [6.77, 0.14, 27.82], [6.85, 4.76, 27.85], [5.87, 7.0, 26.95], [0.02, 5.77, 26.89], [2.36, 7.93, 38.13], [8.23, 0.09, 38.11], [4.64, 2.43, 37.13], [0.05, 2.38, 37.13], [2.35, 1.24, 36.68], [5.73, 0.1, 36.68], [3.07, 7.29, 34.98], [8.83, 8.51, 34.98], [2.0, 4.99, 34.13], [2.03, 0.43, 34.13], [0.88, 2.72, 33.31], [4.28, 1.57, 33.31], [2.0, 8.48, 31.68], [7.66, 0.42, 31.68], [4.29, 2.72, 30.89], [8.79, 2.69, 30.91], [2.0, 1.65, 30.02], [5.32, 0.42, 30.04], [3.39, 7.04, 28.35], [9.08, 8.2, 28.35], [2.23, 4.75, 27.89], [2.3, 0.17, 27.8], [1.32, 2.46, 27.02], [4.56, 1.18, 26.87]], "relaxed_positions_A": [[9.08, 1.64, 6.67], [1.51, 2.24, 7.65], [9.08, 3.31, 8.5], [1.51, 0.95, 9.11], [9.08, 0.0, 9.99], [1.51, 3.66, 10.88], [0.0, 1.37, 11.4], [1.51, 2.29, 12.3], [0.0, 3.2, 13.2], [1.51, 0.9, 13.69], [0.0, 0.0, 14.59], [1.51, 3.68, 15.5], [0.0, 1.39, 15.98], [1.51, 2.29, 16.88], [0.0, 3.2, 17.79], [1.51, 0.9, 18.27], [0.0, 0.0, 19.18], [1.51, 3.66, 20.06], [9.08, 1.36, 20.61], [1.51, 2.31, 21.5], [9.07, 3.29, 22.31], [1.51, 1.02, 22.99], [0.01, 9.14, 23.82], [1.54, 3.71, 24.57], [9.08, 6.22, 6.67], [1.51, 6.82, 7.65], [9.08, 7.89, 8.5], [1.51, 5.54, 9.11], [9.08, 4.59, 9.99], [1.51, 8.25, 10.88], [0.0, 5.96, 11.4], [1.51, 6.88, 12.3], [0.0, 7.78, 13.2], [1.51, 5.49, 13.69], [0.0, 4.59, 14.59], [1.51, 8.27, 15.5], [0.0, 5.97, 15.98], [1.51, 6.88, 16.88], [0.0, 7.78, 17.79], [1.51, 5.49, 18.27], [0.0, 4.59, 19.18], [1.51, 8.24, 20.06], [9.08, 5.94, 20.62], [1.51, 6.89, 21.49], [9.08, 7.85, 22.36], [1.52, 5.64, 23.02], [9.07, 4.54, 23.82], [1.51, 8.46, 24.78], [3.03, 1.64, 6.67], [4.54, 2.24, 7.65], [3.03, 3.31, 8.5], [4.54, 0.95, 9.11], [3.03, 0.0, 9.99], [4.54, 3.66, 10.88], [3.03, 1.37, 11.4], [4.54, 2.29, 12.3], [3.03, 3.2, 13.2], [4.54, 0.9, 13.69], [3.03, 0.0, 14.59], [4.54, 3.68, 15.5], [3.03, 1.39, 15.98], [4.54, 2.29, 16.88], [3.03, 3.2, 17.79], [4.54, 0.9, 18.27], [3.03, 0.0, 19.18], [4.54, 3.65, 20.06], [3.03, 1.35, 20.62], [4.54, 2.29, 21.49], [3.05, 3.27, 22.31], [4.53, 1.04, 23.03], [3.02, 9.1, 23.81], [4.51, 3.96, 24.82], [3.03, 6.22, 6.67], [4.54, 6.82, 7.65], [3.03, 7.89, 8.5], [4.54, 5.54, 9.11], [3.03, 4.59, 9.99], [4.54, 8.25, 10.88], [3.03, 5.96, 11.4], [4.54, 6.88, 12.3], [3.03, 7.78, 13.2], [4.54, 5.49, 13.69], [3.03, 4.59, 14.59], [4.54, 8.27, 15.5], [3.03, 5.97, 15.98], [4.54, 6.88, 16.88], [3.03, 7.78, 17.79], [4.54, 5.49, 18.27], [3.03, 4.59, 19.18], [4.54, 8.25, 20.06], [3.03, 5.94, 20.61], [4.54, 6.9, 21.5], [3.01, 7.86, 22.32], [4.55, 5.6, 22.97], [3.04, 4.55, 23.77], [4.53, 8.23, 24.59], [6.05, 1.64, 6.67], [7.57, 2.24, 7.65], [6.05, 3.31, 8.5], [7.57, 0.95, 9.11], [6.05, 0.0, 9.99], [7.57, 3.66, 10.88], [6.05, 1.37, 11.4], [7.57, 2.29, 12.3], [6.05, 3.2, 13.2], [7.57, 0.9, 13.69], [6.05, 0.0, 14.59], [7.57, 3.68, 15.5], [6.05, 1.39, 15.98], [7.57, 2.29, 16.88], [6.05, 3.2, 17.79], [7.57, 0.9, 18.27], [6.05, 0.0, 19.18], [7.56, 3.66, 20.06], [6.05, 1.36, 20.62], [7.56, 2.31, 21.5], [6.04, 3.26, 22.36], [7.57, 1.03, 22.98], [6.05, 9.13, 23.81], [7.56, 3.73, 24.69], [6.05, 6.22, 6.67], [7.57, 6.82, 7.65], [6.05, 7.89, 8.5], [7.57, 5.54, 9.11], [6.05, 4.59, 9.99], [7.57, 8.25, 10.88], [6.05, 5.96, 11.4], [7.57, 6.88, 12.3], [6.05, 7.78, 13.2], [7.57, 5.49, 13.69], [6.05, 4.59, 14.59], [7.57, 8.27, 15.5], [6.05, 5.97, 15.98], [7.57, 6.88, 16.88], [6.05, 7.78, 17.79], [7.57, 5.49, 18.27], [6.05, 4.59, 19.18], [7.57, 8.24, 20.07], [6.06, 5.95, 20.61], [7.57, 6.88, 21.5], [6.07, 7.87, 22.33], [7.55, 5.62, 23.03], [6.05, 4.53, 23.86], [7.58, 8.53, 24.79], [6.88, 3.37, 38.12], [3.67, 4.71, 38.1], [0.07, 7.04, 37.12], [4.57, 6.99, 37.12], [6.87, 5.85, 36.67], [1.17, 4.72, 36.67], [7.58, 2.74, 34.97], [4.27, 3.96, 34.97], [6.52, 0.43, 34.12], [6.55, 5.05, 34.12], [5.4, 7.33, 33.3], [8.8, 6.19, 33.3], [6.53, 3.92, 31.68], [3.12, 5.04, 31.69], [8.82, 7.34, 30.88], [4.25, 7.31, 30.88], [6.52, 6.25, 30.05], [0.79, 5.05, 30.08], [7.92, 2.42, 28.38], [4.54, 3.58, 28.37], [6.79, 0.13, 27.85], [6.84, 4.73, 27.89], [5.91, 6.98, 26.99], [0.02, 5.7, 26.92], [2.34, 7.96, 38.12], [8.21, 0.12, 38.1], [4.61, 2.46, 37.12], [0.03, 2.4, 37.12], [2.33, 1.27, 36.67], [5.71, 0.13, 36.67], [3.04, 7.32, 34.97], [8.81, 8.54, 34.97], [1.98, 5.02, 34.12], [2.01, 0.46, 34.12], [0.86, 2.75, 33.3], [4.26, 1.6, 33.3], [1.99, 8.5, 31.68], [7.65, 0.45, 31.68], [4.28, 2.75, 30.89], [8.79, 2.72, 30.89], [1.98, 1.66, 30.04], [5.34, 0.47, 30.06], [3.41, 7.02, 28.36], [9.09, 8.16, 28.35], [2.25, 4.73, 27.88], [2.31, 0.13, 27.84], [1.37, 2.41, 27.05], [4.58, 1.13, 26.94]], "largest_force_eV_per_A": 0.076}, "run_times": ["structure search with the learned potential PET-MAD and D3 (192 atoms): 347 s on 16 vCPUs (AMD EPYC).", "r²SCAN+rVV10 potentials and edges of a bulk crystal in our DFT code (6 atoms): 3 s on 16 vCPUs (AMD EPYC).", "HSE06 band edges of a bulk crystal in our DFT code (6 atoms): 5 s on 16 vCPUs (Intel Xeon).", "r²SCAN+rVV10 relaxation of a slab in our DFT code, 3 runs (48 to 192 atoms): 61 to 531 s each on 16 vCPUs (AMD EPYC).", "r²SCAN+rVV10 single point of a slab in our DFT code, 3 runs (48 to 192 atoms): 48 to 468 s each on 16 vCPUs (AMD EPYC)."]}